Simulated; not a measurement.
{"formula": "YMgZn5", "space_group": "Pnma", "property": "plasma frequency and Fermi velocity", "method": {"name": "r²SCAN", "program": "The DFT code and BoltzTraP2 26.3.1", "known_error": "In our tests on 28 metals, its plasma frequencies missed the measured ones by 13% in the median and were mostly too high, most of all in the magnets Fe and FeSn, at 1.7 and 2.6 times the measured."}, "notes": ["BoltzTraP2 interpolated the bands from 3834 irreducible k-points. The sums over the Fermi surface are at 300 K, without spin–orbit coupling. The plasma frequency is Drude's, unscreened. All electrons are taken to have one mean free path λ, which isn't calculated. Correlations that make electrons heavier are left out."], "structure": {"cell": {"a": 8.593, "b": 5.134, "c": 10.76}, "sites": [["Y", "4c", 0.2378, 0.25, 0.06], ["Mg", "4c", 0.3588, 0.25, 0.359], ["Zn", "4c", 0.0827, 0.25, 0.5199], ["Zn", "4c", 0.1981, 0.25, 0.7425], ["Zn", "4c", 0.4557, 0.25, 0.6019], ["Zn", "8d", 0.0651, 0.0079, 0.3119]], "relaxed_in": "r²SCAN", "starting_structure": "a guess, made by putting other elements into another crystal's structure, and relaxing or resizing it with learned potentials"}, "values": {"plasma_frequency_eV": 3.52, "rms_fermi_velocity_1e5_m_per_s": 4.88, "resistivity_times_mean_free_path_1e-16_ohm_m2": 20.8, "lowest_plasma_frequency_eV": 3.24, "highest_plasma_frequency_eV": 3.88, "resistivity_times_mean_free_path_along_best_axis_1e-16_ohm_m2": 17.8, "resistivity_times_mean_free_path_along_worst_axis_1e-16_ohm_m2": 23.8}, "ground_state": {"method": "r²SCAN", "program": "dft", "energy_above_hull_meV_per_atom": 0, "magnetic_order": "none"}, "notes_on_the_results": {"notes": ["The plasma frequency is 3.88 eV along c, 3.41 along b and 3.24 along a, with a root mean square of 3.52. On their own k-mesh, these sums have 0.34 states per eV and atom at the Fermi level.", "The resistivity times λ is 17.8 × 10⁻¹⁶ Ω m² along c, 21.8 along b and 23.8 along a, with a harmonic mean of 20.8."]}, "run_times": {"this_property": ["r²SCAN single point with band energies, 13 runs (28 atoms, 96 k-points): from 49 s (bands at 40 k-points) to 3.1 min (bands at 1,278 k-points) on 16 vCPUs, summing to 24 min.", "BoltzTraP2, band interpolation and Boltzmann transport, 5 runs (28 atoms): from 2 s (7 bands, 40 irreducible k-points) to 12 s (8 bands, 1,352 irreducible k-points) on 4 vCPUs, summing to 25 s.", "BoltzTraP2, band interpolation and Boltzmann transport (28 atoms, 8 bands, 3,834 irreducible k-points): 48 s on 32 vCPUs (Intel Xeon).", "Together these used 6.7 vCPU-hours."]}}